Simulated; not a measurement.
{"series": "Ordered monolayers: R = 1H,1H,2H,2H-perfluorodecyl; hydroxylated wurtzite ZnO(0001), with 5.6 bridging OH per nm²; 2.77 molecules per nm²", "what_changes": "the head", "about": "These values are gathered from the members' own records, and the series may have further members that aren't given here. A pair of members is compared in the methods that have both. The methods disagree on it if two put it in opposite orders, each by more than any stated margin, and it's otherwise too close to tell if one is within that margin. Signs are counted likewise. A percentage is null where the mean size is within the margin. Agreement between methods doesn't show that they're right.", "quantities": [{"quantity": "the energy of the equation, per molecule, in eV", "methods_and_checks": ["Plane-wave PAW DFT in VASP 6.6.1, at 0 K with no vibrations. rev-vdW-DF2 relaxed the structures, and r²SCAN+rVV10, optB88-vdW and BEEF-vdW are single points on those. These calculations missed our marks against measured monolayers, as their changes of work function are off by 69 to 87%, mostly too negative, and their energies are unchecked. A second, harder search of 55 random layers found a packing over 0.1 eV lower for 3 of them, by up to 0.3 eV (16%). It moved their changes of work function, which depend strongly on the packing, by about 0.14 eV (12%) on average, and by up to 1.6 eV."], "members": [{"member": "O–H* + R–Si(OH)₃ → O–Si(OH)₂R* + H₂O", "note": "Protons moved as it relaxed. In each cell the molecules have given 1 to the face, where by the equation they give none. The values are of the relaxed structure. Protons have made water of 1 of the face's own O in each cell, which stays in the layer. One of the face's O has moved by 2.0 Å under the layer, and the values include that change of the face.", "rev-vdW-DF2": -2.54, "r²SCAN+rVV10": -2.74, "optB88-vdW": -3.05, "BEEF-vdW": -2.34}, {"member": "O–H* + R–SiMe₂(NMe₂) → O–SiMe₂R* + HNMe₂", "rev-vdW-DF2": -1.51, "r²SCAN+rVV10": -1.74, "optB88-vdW": -2.08, "BEEF-vdW": -1.62}], "agreement": {"margin": 0.1, "all methods": {"on_each_member's_sign": {"agree": 2, "disagree": 0}, "on_each_pair's_order": {"agree": 1, "disagree": 0}}, "r²SCAN+rVV10 against rev-vdW-DF2": {"on_each_member's_sign": {"agree": 2, "disagree": 0}, "on_each_pair's_order": {"agree": 1, "disagree": 0}, "mean_difference": -0.215, "mean_absolute_difference_as_percent_of_the_mean_size": 10.6, "mean_absolute_difference_in_changes_between_members_as_percent_of_their_mean_size": 2.9}, "optB88-vdW against rev-vdW-DF2": {"on_each_member's_sign": {"agree": 2, "disagree": 0}, "on_each_pair's_order": {"agree": 1, "disagree": 0}, "mean_difference": -0.54, "mean_absolute_difference_as_percent_of_the_mean_size": 26.7, "mean_absolute_difference_in_changes_between_members_as_percent_of_their_mean_size": 5.8}, "BEEF-vdW against rev-vdW-DF2": {"on_each_member's_sign": {"agree": 2, "disagree": 0}, "on_each_pair's_order": {"agree": 1, "disagree": 0}, "mean_difference": 0.045, "mean_absolute_difference_as_percent_of_the_mean_size": 7.7, "mean_absolute_difference_in_changes_between_members_as_percent_of_their_mean_size": 30.1}}}, {"quantity": "the change of work function, in eV", "methods_and_checks": ["Plane-wave PAW DFT in VASP 6.6.1, at 0 K with no vibrations. rev-vdW-DF2 relaxed the structures, and r²SCAN+rVV10, optB88-vdW and BEEF-vdW are single points on those. These calculations missed our marks against measured monolayers, as their changes of work function are off by 69 to 87%, mostly too negative, and their energies are unchecked. A second, harder search of 55 random layers found a packing over 0.1 eV lower for 3 of them, by up to 0.3 eV (16%). It moved their changes of work function, which depend strongly on the packing, by about 0.14 eV (12%) on average, and by up to 1.6 eV."], "members": [{"member": "O–H* + R–Si(OH)₃ → O–Si(OH)₂R* + H₂O", "note": "Protons moved as it relaxed. In each cell the molecules have given 1 to the face, where by the equation they give none. The values are of the relaxed structure. Protons have made water of 1 of the face's own O in each cell, which stays in the layer. One of the face's O has moved by 2.0 Å under the layer, and the values include that change of the face.", "rev-vdW-DF2": 3.2, "r²SCAN+rVV10": 3.4, "optB88-vdW": 3.23, "BEEF-vdW": 3.29}, {"member": "O–H* + R–SiMe₂(NMe₂) → O–SiMe₂R* + HNMe₂", "rev-vdW-DF2": 1.84, "r²SCAN+rVV10": 1.91, "optB88-vdW": 1.84, "BEEF-vdW": 1.86}], "agreement": {"margin": 0.3, "all methods": {"on_each_member's_sign": {"agree": 2, "disagree": 0}, "on_each_pair's_order": {"agree": 1, "disagree": 0}}, "r²SCAN+rVV10 against rev-vdW-DF2": {"on_each_member's_sign": {"agree": 2, "disagree": 0}, "on_each_pair's_order": {"agree": 1, "disagree": 0}, "mean_difference": 0.135, "mean_absolute_difference_as_percent_of_the_mean_size": 5.4, "mean_absolute_difference_in_changes_between_members_as_percent_of_their_mean_size": 9.6}, "optB88-vdW against rev-vdW-DF2": {"on_each_member's_sign": {"agree": 2, "disagree": 0}, "on_each_pair's_order": {"agree": 1, "disagree": 0}, "mean_difference": 0.015, "mean_absolute_difference_as_percent_of_the_mean_size": 0.6, "mean_absolute_difference_in_changes_between_members_as_percent_of_their_mean_size": 2.2}, "BEEF-vdW against rev-vdW-DF2": {"on_each_member's_sign": {"agree": 2, "disagree": 0}, "on_each_pair's_order": {"agree": 1, "disagree": 0}, "mean_difference": 0.055, "mean_absolute_difference_as_percent_of_the_mean_size": 2.2, "mean_absolute_difference_in_changes_between_members_as_percent_of_their_mean_size": 5.1}}}]}